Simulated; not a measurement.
{"formula": "Ge(PO4)F", "space_group": "Pnma", "property": "lattice thermal conductivity", "of": {"temperature_K": 600}, "method": {"name": "the phonons' Boltzmann equation with three-phonon, four-phonon and isotope scattering, and wave-like tunnelling between branches, on forces from r²SCAN", "program": "The DFT code, phono3py 4.13 and FourPhonon 1.3, with our own scripts for the force constants", "known_error": "In our test of r²SCAN near 300 K on 44 crystals that are bonded in three dimensions, it lay typically 13% above single crystals' measured values and 50% above polycrystals', and one in ten was off by a factor of 2."}, "notes": ["The crystal is taken as perfectly ordered, and any mixing of its elements on one kind of site, as in a solid solution, would usually lower the conductivity, and greatly if their masses differ widely.", "The conductivity is a mean over directions, for the perfect lattice as it is at 0 K, whether or not that survives to this temperature.", "The force constants were fitted to the forces in 50 randomly displaced supercells, with Born charges found by perturbation theory with r²SCAN.", "The strongest bonds set the cubic forces' share, which says little of a loosely held atom.", "The carriers' medians are weighted by the heat that each mode carries, and that of the free path needn't be the product of the other two. These medians follow whichever modes still carry the heat, so more scattering can raise them.", "The carriers' speed along a direction is only its part that way, and the figures that name no direction are of the mean.", "Branches are counted from the lowest at each wavevector.", "The phonons' mesh has 175 wavevectors, and a listed mode's share of the heat is that of all its equivalent wavevectors together. The modes nearest Γ also stand for the longer waves that the mesh misses, so their shares, and those of the lowest frequencies, depend on the mesh. The four-phonon rates are sampled at random, so the lifetime and share of a mode that is scattered mostly that way can be far off.", "Tunnelling between branches is in the conductivity, and is left out of the shares of the heat and of the medians.", "An element's sites are numbered in the order in which the structure lists them.", "Wavevectors q are in the reciprocal axes of the conventional cell.", "The remaining notes are on the crystal's structure and ground state.", "The gap in r²SCAN is typically 20 to 30% too narrow, by our tests."], "structure": {"cell": {"a": 7.194, "b": 6.029, "c": 7.07}, "sites": [["Ge", "4c", 0.127, 0.25, 0.2471], ["P", "4c", 0.3718, 0.25, 0.6191], ["O", "4c", 0.0514, 0.25, 0.9986], ["O", "4c", 0.1985, 0.25, 0.4945], ["O", "8d", 0.13, 0.5514, 0.2538], ["F", "4c", 0.3785, 0.25, 0.1622]], "relaxed_in": "r²SCAN", "starting_structure": "a guess, made by putting other elements into another crystal's structure, and relaxing or resizing it with learned potentials"}, "values": {"conductivity_W_per_m_K": 4.3, "conductivity_by_axis_W_per_m_K": {"a": 4.4, "b": 5.8, "c": 2.8}, "isotopically_pure_conductivity_W_per_m_K": 4.3, "conductivity_in_100_nm_grains_W_per_m_K": 3.6, "conductivity_by_axis_within_one_100_nm_grain_W_per_m_K": {"a": 3.6, "b": 4.9, "c": 2.3}, "frequency_below_which_heat_is_carried_in_100_nm_grains_cm-1": {"50%": 99, "90%": 368}, "percent_of_heat_by_the_lowest_three_branches_in_100_nm_grains": 52, "lattice_thermal_diffusivity_mm2_per_s": 1.3, "isochoric_heat_capacity_MJ_per_m3_K": 3.27, "heat_carriers": {"median_free_path_nm": 12, "median_speed_km_per_s": 3.6, "median_lifetime_ps": 2.6, "percent_of_heat_capacity_that_carries_half_the_heat": 0.83}, "heat_carriers_along_the_best_direction": {"median_speed_km_per_s": 3.3, "median_lifetime_ps": 2.2, "percent_of_heat_capacity_that_carries_half_the_heat": 0.71}, "heat_carriers_along_the_worst_direction": {"median_speed_km_per_s": 2.4, "median_lifetime_ps": 4.9, "percent_of_heat_capacity_that_carries_half_the_heat": 0.22}, "frequency_below_which_heat_is_carried_cm-1": {"50%": 87, "90%": 321}, "percent_of_heat_by_frequency_cm-1": {"0 to 100": 60, "100 to 200": 24, "200 to 300": 6, "300 to 400": 4, "400 to 500": 2, "500 to 600": 3, "over 600": 2}, "percent_of_heat_by_branch": {"1": 16, "2": 26, "3": 19, "4": 6, "5": 1, "6": 3, "7 to 84": 29}, "modes_that_carry_the_most_heat": [{"branch": 1, "at": "q = (1/5, 0, 0)", "equivalent_wavevectors": 2, "frequency_cm-1": 35, "speed_km_per_s": 3.6, "lifetime_ps": 33, "percent_of_heat": 3.8}, {"branch": 2, "at": "q = (0, 1/7, 0)", "equivalent_wavevectors": 2, "frequency_cm-1": 30, "speed_km_per_s": 3.7, "lifetime_ps": 41, "percent_of_heat": 3.8}, {"branch": 3, "at": "q = (0, 1/7, 0)", "equivalent_wavevectors": 2, "frequency_cm-1": 76, "speed_km_per_s": 8.9, "lifetime_ps": 6.5, "percent_of_heat": 3.5}, {"branch": 3, "at": "q = (1/5, 1/7, 0)", "equivalent_wavevectors": 4, "frequency_cm-1": 89, "speed_km_per_s": 7.0, "lifetime_ps": 5.0, "percent_of_heat": 3.4}, {"branch": 2, "at": "q = (0, 0, 1/5)", "equivalent_wavevectors": 2, "frequency_cm-1": 40, "speed_km_per_s": 4.0, "lifetime_ps": 20, "percent_of_heat": 2.9}, {"branch": 3, "at": "q = (0, 0, 1/5)", "equivalent_wavevectors": 2, "frequency_cm-1": 47, "speed_km_per_s": 4.7, "lifetime_ps": 14, "percent_of_heat": 2.7}, {"branch": 2, "at": "q = (1/5, 0, 0)", "equivalent_wavevectors": 2, "frequency_cm-1": 40, "speed_km_per_s": 4.1, "lifetime_ps": 18, "percent_of_heat": 2.7}, {"branch": 2, "at": "q = (1/5, 1/7, 1/5)", "equivalent_wavevectors": 8, "frequency_cm-1": 76, "speed_km_per_s": 4.9, "lifetime_ps": 4.2, "percent_of_heat": 2.5}], "heat_capacity_weighted_anharmonic_linewidth_percent_of_frequency": 3.7, "cubic_forces_at_classical_thermal_displacements_percent_of_harmonic": 17, "four_phonon_percent_of_heat_carrying_phonons_scattering": 19, "tunnelling_percent_of_conductivity": 18}, "ground_state": {"method": "r²SCAN", "program": "dft", "energy_above_hull_meV_per_atom": 0, "magnetic_order": "none"}, "notes_on_the_results": {"notes": ["The conductivity would be 24% higher without four-phonon scattering, and unchanged in the relaxation-time approximation.", "Our own correction for the longest sound waves, which phono3py's mesh samples poorly, gives 13% of the conductivity.", "The grains' walls are taken to scatter every phonon. The conductivity in grains includes 0.78 W/(m K) of tunnelling, which was calculated again with the walls' scattering added to the modes' widths. The values by axis within one grain include tunnelling.", "Tunnelling isn't calculated again for the mean values without four-phonon scattering and with one isotope of each element, but is held at 0.78 W/(m K).", "By the fitted force constants, the lowest optical mode at Γ is 66 cm⁻¹, with 59% of its kinetic energy on O (34% on O3 and 16% on O1), 22% on Ge and 16% on F; and the lowest mode of the waves that double the cell, at q = (1/2, 0, 1/2), is 53 cm⁻¹, moving the atoms mostly along b, with 42% of its kinetic energy on O (24% on O3 and 10% on O1), 34% on Ge, 14% on F and 10% on P. A mode can be low because its atoms are heavy, so these shares needn't show which atom is held most loosely.", "A separate calculation of its harmonic spectrum, by frozen waves, found no imaginary mode at its own wavevectors."]}, "run_times": {"this_property": ["Drawing of randomly displaced supercells: 2 s on 4 vCPUs (AMD EPYC).", "r²SCAN single point, 54 runs: from 8 s (84 atoms, 4 k-points) to 34 s (140 atoms, 2×2×2 k-mesh) on 16 vCPUs, summing to 12 min.", "r²SCAN DFPT permittivity and Born charges with their ground state (28 atoms, 36 k-points, further k-points of its own for the field's response): 19 s on 16 vCPUs (AMD EPYC).", "phono3py and FourPhonon, phonon Boltzmann transport with three-phonon scattering and randomly sampled four-phonon processes, after a fit of force constants to given forces (28 atoms, 175 three-phonon q-points): 4.5 min on 16 vCPUs (AMD EPYC).", "Together these used 4.6 vCPU-hours."]}}